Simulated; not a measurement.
{"material": "amorphous Si₇₀Ta₃₀ oxynitride with 19% N", "family": "silicate, aluminate and oxynitride glasses", "design": {"Al": 0, "Mg": 0, "Sr": 0, "La": 0, "Y": 0, "Sc": 0, "Ta": 30, "Ti": 0, "nitrogen": 19}, "nominal_atomic_percent": {"Si": 23.62, "Ta": 10.12, "O": 53.67, "N": 12.59}, "method": "One small cell of this glass, which a learned potential quenched from the melt. r²SCAN in the DFT code relaxed the atoms without spin, in a cell whose volume the potential had set, and HSE06 was run on the result. A gap lies between a cell's highest filled and lowest empty levels at Γ, so tail and defect states count. The formation energy is from the elements' crystals and O₂ and N₂ molecules, with no correction. The quench is many orders of magnitude faster than any real melt's, and the glass has no hydrogen or pores, so a deposited film may be denser or lighter. This composition may crystallise, unmix or lose nitrogen when it is really melted.", "check_against_measurements": "None of these values has been checked against measurements.", "atoms_in_the_cell": {"N": 10, "O": 43, "Si": 19, "Ta": 8}, "shows_crystalline_order": false, "formation_energy_ev_per_atom": -2.466, "r2scan_gap_ev": 3.373, "hse06_gap_ev": 4.324, "relaxation": {"converged": true, "steps": 7, "energy_change_ev": -0.233, "largest_force_left_ev_per_angstrom": 0.026}, "structure_from_the_learned_potential": {"cubic_cell_side_angstrom": 10.596, "positions_angstrom": {"N": [[7.643, 0.65, 4.577], [0.158, 1.604, 4.035], [9.51, 0.266, 9.152], [1.747, 10.192, 2.638], [8.56, 3.229, 3.567], [7.914, 2.978, 9.514], [0.16, 8.949, 0.261], [0.19, 3.703, 1.537], [3.331, 7.446, 9.161], [2.284, 6.122, 4.429]], "O": [[7.088, 5.359, 4.759], [9.594, 5.425, 3.316], [6.579, 1.25, 1.951], [5.528, 6.512, 3.018], [5.553, 10.293, 5.623], [8.334, 10.064, 1.018], [6.031, 7.865, 8.735], [4.12, 8.422, 6.834], [3.243, 3.061, 1.811], [2.434, 5.476, 7.117], [2.58, 10.075, 0.014], [8.065, 7.345, 2.503], [8.165, 4.464, 1.235], [6.192, 7.553, 0.678], [5.906, 7.741, 5.175], [5.02, 2.05, 5.717], [4.334, 10.031, 8.77], [0.174, 7.538, 2.839], [2.48, 7.92, 1.748], [2.48, 4.713, 10.192], [10.423, 0.808, 1.314], [9.597, 2.298, 6.857], [4.592, 5.455, 5.462], [9.759, 10.09, 6.32], [6.268, 9.117, 2.791], [1.31, 10.305, 7.973], [0.441, 6.475, 9.58], [9.677, 9.933, 3.496], [3.656, 9.09, 4.239], [8.495, 7.473, 9.967], [1.016, 8.801, 5.009], [5.787, 3.435, 0.595], [5.775, 3.497, 3.475], [9.155, 7.78, 4.841], [2.782, 0.871, 4.977], [2.844, 3.5, 5.498], [3.133, 1.693, 7.497], [4.241, 0.832, 2.801], [6.803, 5.468, 9.795], [7.246, 2.839, 5.653], [10.128, 8.395, 8.227], [7.003, 0.987, 7.336], [1.966, 1.916, 9.982]], "Si": [[6.487, 7.574, 2.241], [3.128, 0.028, 3.641], [10.078, 7.773, 9.741], [6.389, 1.136, 5.791], [5.717, 6.234, 4.635], [9.352, 6.986, 3.392], [9.352, 4.148, 2.325], [10.321, 9.945, 7.892], [4.5, 8.416, 8.437], [10.037, 9.148, 4.986], [9.728, 10.359, 0.239], [3.432, 2.048, 5.923], [4.825, 8.904, 5.487], [1.737, 9.219, 1.078], [7.198, 4.077, 10.57], [0.267, 0.453, 2.873], [6.899, 7.082, 9.889], [7.147, 3.793, 4.334], [2.989, 5.128, 5.586]], "Ta": [[9.182, 1.943, 4.959], [1.761, 3.317, 0.674], [8.437, 1.758, 8.281], [2.722, 0.463, 8.925], [5.081, 2.494, 2.092], [2.194, 6.071, 8.904], [1.906, 7.721, 3.622], [7.534, 10.475, 2.74]]}}, "structure_relaxed_by_dft": {"cubic_cell_side_angstrom": 10.596, "positions_angstrom": {"N": [[7.695, 0.669, 4.601], [0.105, 1.548, 4.044], [9.459, 0.216, 9.17], [1.74, 10.144, 2.637], [8.598, 3.284, 3.583], [7.928, 2.977, 9.503], [0.12, 8.908, 0.278], [0.245, 3.689, 1.503], [3.305, 7.454, 9.169], [2.313, 6.174, 4.414]], "O": [[7.094, 5.384, 4.759], [9.623, 5.457, 3.235], [6.66, 1.284, 2.028], [5.539, 6.525, 3.021], [5.573, 10.304, 5.625], [8.318, 10.055, 1.067], [6.005, 7.865, 8.757], [4.118, 8.423, 6.836], [3.293, 3.082, 1.895], [2.447, 5.492, 7.113], [2.482, 10.079, 10.57], [8.074, 7.407, 2.509], [8.186, 4.456, 1.212], [6.194, 7.565, 0.692], [5.899, 7.743, 5.187], [4.984, 2.059, 5.634], [4.3, 10.042, 8.775], [0.191, 7.579, 2.835], [2.488, 7.89, 1.693], [2.559, 4.754, 10.215], [10.417, 0.763, 1.329], [9.552, 2.33, 6.897], [4.597, 5.433, 5.447], [9.73, 10.028, 6.362], [6.229, 9.132, 2.821], [1.271, 10.314, 7.998], [0.433, 6.428, 9.607], [9.671, 9.873, 3.503], [3.666, 9.11, 4.24], [8.479, 7.445, 9.952], [1.017, 8.785, 5.043], [5.818, 3.389, 0.599], [5.806, 3.531, 3.452], [9.176, 7.742, 4.85], [2.747, 0.915, 4.884], [2.802, 3.523, 5.466], [3.091, 1.658, 7.416], [4.264, 0.787, 2.736], [6.763, 5.463, 9.811], [7.211, 2.857, 5.652], [10.161, 8.333, 8.237], [6.94, 1.025, 7.342], [2.021, 1.964, 9.989]], "Si": [[6.486, 7.595, 2.254], [3.137, 0.027, 3.593], [10.074, 7.723, 9.756], [6.382, 1.181, 5.78], [5.719, 6.242, 4.635], [9.379, 7.01, 3.377], [9.399, 4.151, 2.287], [10.291, 9.894, 7.921], [4.477, 8.43, 8.442], [10.045, 9.113, 5.018], [9.704, 10.326, 0.255], [3.395, 2.06, 5.863], [4.837, 8.926, 5.491], [1.727, 9.178, 1.055], [7.212, 4.07, 10.554], [0.253, 0.394, 2.878], [6.88, 7.08, 9.901], [7.17, 3.82, 4.35], [2.983, 5.148, 5.579]], "Ta": [[9.191, 2.003, 4.977], [1.866, 3.359, 0.687], [8.412, 1.729, 8.288], [2.694, 0.494, 8.911], [5.123, 2.48, 2.104], [2.189, 6.07, 8.905], [1.928, 7.76, 3.61], [7.54, 10.452, 2.794]]}}, "run_times": ["a learned potential's quench at 7 K/ps in LAMMPS, 4 melts to a run, 4 runs (397 to 403 atoms): 3,800 to 3,847 s each on 4 vCPUs (AMD EPYC).", "a learned potential's quench of 6 small cells in LAMMPS (80 atoms): 171 s on 4 vCPUs (AMD EPYC).", "r²SCAN relaxation, 6 runs (80 atoms): 41 to 79 s each on 16 vCPUs (AMD EPYC, Intel Xeon).", "r²SCAN single point, 6 runs (80 atoms): 5 to 16 s each on 16 vCPUs (AMD EPYC, Intel Xeon).", "HSE06 single point, 6 runs (80 atoms): 14 to 25 s each on 16 vCPUs (AMD EPYC, Intel Xeon)."]}